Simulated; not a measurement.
{"material": "amorphous Ge₂₀As₁₀Se₇₀", "family": "chalcogenide glasses", "design": {"Ge": 20, "As": 10, "Sb": 0, "Si": 0, "Ga": 0, "chalcogens": {"Se": 100}}, "nominal_atomic_percent": {"Ge": 20, "As": 10, "Se": 70.0}, "method": "One small cell of this glass, which a learned potential quenched from the melt. r²SCAN-D3 in the DFT code relaxed the atoms without spin, in a cell whose volume the potential had set, and HSE06 was run on the result. A gap lies between a cell's highest filled and lowest empty levels at Γ. The gap without tail states leaves about four orbitals per hundred atoms out of each band. The formation energy is from the elements' crystals, with no correction. The quench is many orders of magnitude faster than any real melt's, and the glass has no hydrogen or pores, so a deposited film may be denser or lighter. This composition may crystallise or unmix when it is really melted. In tests r²SCAN-D3 lowered the potential's resting cells by 20 to 75 meV/atom, so the potential's structures are approximate.", "check_against_measurements": "None of these values has been checked against measurements.", "atoms_in_the_cell": {"As": 8, "Ge": 16, "Se": 56}, "shows_crystalline_order": false, "formation_energy_ev_per_atom": -0.113, "r2scan_gap_ev": 1.031, "r2scan_gap_without_tail_states_ev": 1.738, "hse06_gap_ev": 1.426, "hse06_gap_without_tail_states_ev": 2.33, "relaxation": {"converged": true, "steps": 35, "energy_change_ev": -3.016, "largest_force_left_ev_per_angstrom": 0.04}, "structure_from_the_learned_potential": {"cubic_cell_side_angstrom": 13.726, "positions_angstrom": {"As": [[6.59, 1.168, 2.495], [7.034, 9.689, 5.126], [0.859, 6.291, 3.466], [1.883, 8.347, 8.963], [3.082, 2.679, 3.176], [12.888, 7.946, 4.421], [1.056, 10.162, 1.865], [12.458, 7.474, 11.571]], "Ge": [[12.629, 13.492, 5.874], [11.729, 8.685, 8.569], [8.195, 4.601, 8.033], [9.554, 12.11, 1.082], [12.542, 10.956, 12.959], [12.868, 4.179, 1.848], [9.276, 0.058, 4.507], [3.309, 4.879, 8.387], [2.074, 13.204, 3.971], [1.506, 3.312, 10.114], [10.19, 13.194, 11.483], [13.297, 3.213, 12.537], [10.124, 6.445, 5.881], [4.504, 7.461, 6.477], [5.501, 4.025, 1.457], [7.911, 2.113, 10.205]], "Se": [[6.886, 5.654, 9.729], [10.202, 0.363, 13.691], [2.048, 10.837, 3.978], [7.106, 9.622, 0.868], [8.662, 11.444, 10.808], [13.397, 4.3, 4.148], [10.673, 8.798, 10.677], [5.549, 3.147, 3.735], [0.001, 2.2, 0.889], [10.426, 4.809, 8.915], [10.167, 1.379, 10.087], [10.238, 11.918, 3.379], [5.219, 8.284, 4.377], [0.164, 6.216, 1.17], [13.64, 0.472, 3.858], [6.248, 10.397, 7.277], [2.173, 8.038, 6.614], [3.282, 0.498, 2.183], [0.238, 0.324, 7.766], [7.347, 2.398, 7.922], [12.35, 12.306, 11.035], [4.817, 9.231, 0.456], [9.899, 8.485, 7.063], [1.181, 4.83, 11.913], [6.974, 12.631, 9.679], [10.426, 10.163, 0.014], [1.068, 4.219, 7.956], [11.562, 4.83, 6.846], [3.171, 4.035, 1.187], [10.668, 1.047, 6.169], [6.522, 6.127, 1.148], [6.477, 0.56, 11.272], [6.554, 2.25, 0.323], [11.107, 4.195, 12.55], [5.967, 8.248, 8.19], [13.092, 10.53, 7.956], [7.971, 5.466, 5.831], [4.603, 5.068, 6.456], [7.241, 13.232, 5.671], [4.889, 7.016, 13.424], [8.831, 1.862, 3.045], [7.191, 11.96, 0.691], [10.824, 6.948, 3.689], [13.72, 1.647, 10.799], [10.596, 4.192, 1.129], [6.264, 11.773, 4.133], [7.481, 4.124, 11.451], [0.28, 9.144, 12.303], [13.385, 7.0, 9.206], [12.011, 11.195, 5.949], [1.958, 12.52, 7.314], [3.408, 6.74, 9.91], [12.614, 9.519, 2.647], [3.828, 2.981, 9.772], [3.33, 0.071, 5.912], [0.085, 12.165, 0.867]]}}, "structure_relaxed_by_dft": {"cubic_cell_side_angstrom": 13.726, "positions_angstrom": {"As": [[6.886, 1.057, 2.223], [6.928, 9.824, 4.903], [0.952, 6.652, 3.667], [1.331, 8.658, 8.795], [3.252, 2.911, 2.993], [12.713, 7.945, 4.537], [1.114, 9.953, 2.027], [11.849, 7.482, 12.162]], "Ge": [[12.549, 13.201, 5.948], [11.532, 8.557, 8.475], [8.134, 4.564, 7.844], [9.359, 11.458, 1.127], [12.582, 10.542, 12.982], [13.057, 4.506, 1.88], [9.079, 13.56, 4.613], [3.071, 5.111, 8.524], [1.983, 13.355, 3.897], [1.576, 3.366, 10.348], [9.984, 12.982, 11.614], [13.268, 3.041, 12.616], [10.078, 6.359, 5.666], [4.297, 7.827, 6.557], [5.938, 4.164, 1.541], [7.895, 2.049, 10.123]], "Se": [[6.853, 5.586, 9.579], [9.606, 13.714, 0.102], [2.597, 11.095, 3.55], [5.698, 10.125, 1.262], [8.582, 11.285, 10.692], [13.683, 4.504, 4.175], [10.326, 8.304, 10.481], [5.69, 2.963, 3.644], [0.336, 2.546, 1.068], [10.368, 4.697, 8.68], [10.136, 1.195, 10.23], [9.737, 11.595, 3.586], [5.117, 8.291, 4.394], [0.474, 6.51, 1.317], [13.396, 0.202, 3.832], [6.377, 10.48, 7.184], [2.271, 9.008, 6.569], [3.194, 0.67, 2.105], [13.653, 0.471, 7.805], [7.347, 2.318, 7.82], [12.257, 12.308, 11.431], [5.694, 8.497, 13.319], [9.824, 8.408, 6.832], [0.51, 5.004, 11.727], [7.013, 12.662, 9.583], [10.781, 9.175, 13.716], [1.145, 3.826, 8.058], [11.453, 4.671, 6.587], [3.623, 4.315, 1.057], [10.475, 0.526, 6.396], [7.192, 6.119, 2.036], [6.331, 0.575, 11.115], [7.037, 2.494, 0.267], [10.908, 3.115, 12.876], [5.948, 8.415, 8.155], [12.313, 10.811, 8.463], [7.88, 5.438, 5.665], [4.182, 5.438, 6.485], [6.877, 13.4, 5.607], [7.568, 7.127, 13.681], [9.015, 1.663, 3.065], [7.038, 11.956, 0.53], [10.795, 6.918, 3.47], [0.53, 1.418, 11.192], [10.861, 4.68, 0.972], [5.896, 11.892, 4.115], [8.009, 4.25, 11.14], [0.107, 8.832, 11.939], [13.34, 7.048, 8.282], [12.727, 10.847, 6.099], [1.971, 13.113, 7.516], [2.839, 7.074, 9.835], [12.737, 9.888, 3.145], [3.941, 3.68, 10.236], [3.106, 0.506, 5.8], [0.297, 11.772, 0.69]]}}, "run_times": ["a learned potential's quench at 0.5 K/ps in LAMMPS, 4 melts to a run, 4 runs (400 atoms): 5,002 to 6,341 s each on 4 vCPUs (AMD EPYC).", "a learned potential's quench of 6 small cells in LAMMPS (80 atoms): 239 s on 4 vCPUs (AMD EPYC).", "r²SCAN-D3 relaxation, 6 runs (80 atoms): 155 to 652 s each on 16 vCPUs (AMD EPYC).", "r²SCAN-D3 single point, 6 runs (80 atoms): 11 to 17 s each on 16 vCPUs (AMD EPYC, Intel Xeon).", "HSE06 single point, 6 runs (80 atoms): 32 to 48 s each on 16 vCPUs (AMD EPYC)."]}